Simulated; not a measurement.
{"film": "amorphous In–Ga–Zn oxide (In:Ga:Zn = 3:1:1)", "defect": "an added N₂ molecule", "series": "N₂ molecules in amorphous In–Ga–Zn oxide (In:Ga:Zn = 3:1:1), from site to site", "method": "Plane-wave PAW DFT in our DFT code, at the one k-point (¼, ¼, ¼) and at the film's own fixed lattice. r²SCAN found the structures, with the middle of a smooth cutoff at 330 eV in the searches and then at 540 eV. HSE06, DD-PBE0 and HISS are single points at those structures, at 510 eV. DD-PBE0 has 1/ε∞ = 0.26 of exact exchange, by the film's calculated ε∞, and HISS is a double range-separated hybrid. An even number of electrons was relaxed without spin, and then tested for a lower magnetic state in r²SCAN, but not in the hybrids. \"HSE06, relaxed\" is no single point, but has each structure converged again in HSE06. At each charge DFT relaxed starting structures about the site. Where a first round of those gave a form of the wanted sort, with an even number of electrons, a learned potential proposed more. The lowest form of that sort was taken, which needn't be the lowest in the cell. Where hops were searched, it then settled, step by step, into any lower minimum that it reaches with its charge kept, either over less than 0.2 eV or, if that minimum is no hop away, by a way no higher than its lowest hop. The film wasn't annealed about it. Only whole, neutral N₂ was searched. The first starts lay within about 3.5 Å of the chosen O, and were followed wherever they relaxed to. No dispersion correction was added, which would lower a molecule's energy in the film. Its turning and rattling are treated as harmonic vibrations, which is crude in a wide void. A formation energy counts from the free molecule at rest. The edges are from a 2×2×2 mesh through Γ. Electrons that spread over more than a quarter of the atoms are the band's, and give no value. Atoms' charges and spins, lengths and harmonic wavenumbers are r²SCAN's, the last with all but the defect's own atoms held. A free energy adds the ideal gases, those atoms' modes and an O₂'s spin states, less the chosen O's three modes for each O of the film that those atoms include or replace, and no other change in the film's vibrations or edges. To see whether the glass itself had relaxed, each of r²SCAN's forms was undone and relaxed, which can miss a gain. A form one hop away wasn't, and may include one. It's the end of a hop that was recorded, and others may end lower. In, Ga and Zn count as bonded to O, F or N within 2.65, 2.35 and 2.5 Å, and to Cl within 0.35 more. Two anions are bonded within 2.1 Å, or 2.3 with Cl. A metal's count of O leaves out an added O₂. Its bond to O is broken or made if it passes that length by 0.15 Å on both sides. Coordinates are in Å from the middle of the defect's anions, or from the O that has most of a lone hole, as are a form's distances to the chosen site and to other forms. The film's change leaves out any atom that is added or taken out, with its bonds.", "film's_making": "The film is modelled by 8 cubic, periodic and stoichiometric cells of 168 atoms, with no surface and no hydrogen of their own. A learned potential cooled each from a melt, at 10 K/ps from 1,900 to 700 K, at no pressure. r²SCAN relaxed the cells to zero pressure, though a cube keeps a shear stress of about 1 GPa, and aged them: it put a vacancy (neutral, and +2) or a proton at each O, or a hydride beside each metal atom, relaxed, undid that and relaxed again, and kept any form that was over 0.04 eV lower with no O–O or metal–metal bond. A wider search can still find lower ones. A sputtered or ALD film isn't made so, and its structure may differ.", "known_errors": "At 30 sites of ten such defects in three compositions, r²SCAN's search was repeated with up to twice the starts and other random shakes. Of their 55 forms, 51 kept their energy within 0.05 eV. The other four differed by 0.3 to 0.5 eV (20 to 35% of r²SCAN's mean gap), two each way, so a search can miss a lower form. In cells four times as large, relaxed again in r²SCAN at the lower cutoff and with no new search, 55 formation energies moved by 0.13 eV, and 39 levels by 0.12 (root mean squares; both about 9% of that gap). Those of charged added O, of two holes and of two trapped electrons moved by up to 0.5. At the same structures, 16 r²SCAN levels differed in VASP by 0.04 eV, and 47 formation energies by 0.08 (root mean squares; 3 and 6% of that gap).", "lab_check": "No energy or level of this defect in an amorphous film was compared with a measurement, so those and their trends with composition are unchecked.", "cell": {"atoms": "In42 Ga14 Zn14 O98", "side_Å": 13.0, "film's_density_g/cm³": 6.27}, "site": "cell 3, site 85, an O that was chosen beside its cell's widest void", "cell's_gap_eV": {"r²SCAN": 1.14, "HSE06": 2.22, "DD-PBE0": 3.01, "HISS": 3.12, "HSE06, relaxed": 2.33}, "charges": [{"charge": "0", "starting_structures": "27", "it_is": "an N₂ molecule", "bonds": ["N–N at 1.095 Å"], "its_anions": [{"atom": "N", "its_metals_(and_how_many_O_each_has)": "none", "Bader_charge_e": -0.04}, {"atom": "N", "its_metals_(and_how_many_O_each_has)": "none", "Bader_charge_e": -0.04}], "from_the_chosen_site_Å": 2.37, "film's_change": {"furthest_move": "O by 0.32 Å"}, "atoms_within_3.5_Å_xyz": "N 0.40 0.23 -0.29; N -0.40 -0.23 0.29; O 0.25 -1.55 -2.17; Zn 1.46 -2.16 -0.87; O -2.44 1.40 0.10; O -0.05 1.77 2.43; O 2.64 1.12 1.00; O -0.04 -1.21 2.82; O 0.57 3.02 -0.33; In -1.18 2.82 1.03; O 0.70 -3.12 0.67; O -0.98 1.50 -2.76; Ga -0.82 0.37 3.28; In 0.25 0.02 -3.42; Ga 2.32 2.54 -0.11; O 3.09 -0.95 -1.23", "its_own_atoms'_wavenumbers_cm⁻¹": [2381, 247, 241, 184, 162, 76], "formation_energy_eV": {"r²SCAN": 0.76, "HSE06": 1.1, "DD-PBE0": 1.07, "HISS": 0.93, "HSE06, relaxed": 1.1}, "to_add_for_a_free_energy_eV": {"against": "1 bar of N₂", "100 °C": 0.58}}], "note_on_the_runs": "A run of rough relaxations has up to four, with the time of all and the steps of the longest.", "run_times": ["rough r²SCAN relaxations of a search, in our DFT code, 8 runs (168 to 170 atoms): 77 to 631 s each on 4 vCPUs (AMD EPYC).", "relaxations with a learned potential, and not DFT (170 atoms): 9 s on one shared H100.", "r²SCAN relaxation and single point, in our DFT code, 2 runs (168 to 170 atoms): 217 to 246 s each on 8 vCPUs (AMD EPYC).", "single points in HSE06, DD-PBE0, HISS, with the search for lower states, in our DFT code (170 atoms): 53 s on one H100.", "HSE06 relaxation and single point, in our DFT code (170 atoms): 25 s on one H100.", "r²SCAN force constants by finite differences, in our DFT code, 2 runs (168 to 170 atoms): 482 to 614 s each on 8 vCPUs (Intel Xeon).", "the molecule N₂ in each method, with its modes, in our DFT code (2 atoms): 130 s on 8 vCPUs (AMD EPYC).", "rough r²SCAN relaxations of a search, in our DFT code (168 atoms): 112 s on 8 vCPUs (Intel Xeon).", "single points in HSE06, DD-PBE0, HISS, with the search for lower states, in our DFT code (168 atoms): 48 s on one H200.", "HSE06 relaxation and single point, in our DFT code (168 atoms): 31 s on one H200.", "single points in r²SCAN, HSE06, DD-PBE0, HISS, with the search for lower states, in our DFT code (168 atoms): 135 s on one H200.", "single points in HSE06, with the search for lower states, in our DFT code (168 atoms): 39 s on one H200."]}